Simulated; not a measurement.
{"property": "local vibrational modes of a defect", "host": "β-Ga₂O₃", "formula": "Ga2O3", "defect": "F on a site of O paired with an interstitial H", "symbol": "F_O–H_i", "charge": "0", "space_group_of_the_host": "C2/m", "series": ["Local modes of an interstitial H paired with another defect, in β-Ga₂O₃", "Local modes of F_O–H_i in β-Ga₂O₃, by charge", "Local modes of F_O–H_i(0) across hosts"], "method": "Every value is calculated by DFT, and not measured, in the plane-wave PAW program VASP 6.6.1, and is in the meta-GGA r²SCAN unless it's under another method's name. The cell has 80 sites, on the lattice of r²SCAN in our DFT code, with one mean-value k-point, a cutoff of 500 eV and the PAW files F_GW_new, Ga_d_GW, H_GW and O_GW_new. Each run began with a rough one in PBEsol. The form and spin that it starts from were the lowest at this charge in HSE06, in a search of many sites, shapes and spins in our DFT code, on an earlier build, in which this charge is stable for some Fermi levels. That leaves out states whose carrier spreads into the host's bands. Such a search misses a lower form in about 4% of cases. r²SCAN relaxed that start, and moved each light atom (H#2 and F#1) by ±0.02 Å along three axes. The other force constants began as the perfect supercell's in r²SCAN, with guessed springs for new bonds. Those that a local mode needs were then calculated, by further moves along it, until at least 95% of it lay along calculated moves. That analysis is by our own code. To compare methods, the screened hybrid HSE06 and the GGAs PBEsol and RPBE were each set to relax the defect in that cell, and to move it there along the highest of those modes, up to three (only the highest of a degenerate set), allowing for a small change in their shape. All keep that one lattice. Each method's own would change its values. A stretch's anharmonic levels solve Schrödinger's equation on r²SCAN's curve along that mode alone. That leaves out its coupling to bends, rotation and the neighbours' own motion, which matters most for H between two atoms or in a strong hydrogen bond. There is no dispersion term, spin–orbit coupling, temperature or zero-point expansion of the lattice.", "lab_check": "For modes of H, r²SCAN passed a check against 43 measured lines, mostly stretches, in Si, Ge, III–V and II–VI compounds and oxides. Taking the anharmonic fundamental where one is given, it was 3.3% off on average and 12% at worst, and its changes between defects in one host were 15% off, with the right sign in all 61 that were over 3%. Ten of those stretches have only a harmonic value, which was 5% too high on average. With the same anharmonic shifts, HSE06 was about 4% off (mostly too high), PBEsol 6% (mostly too low) and RPBE 3%. For modes of heavier atoms, r²SCAN passed a check against 45 measured lines in semiconductors, with none in an oxide. It found no mode for one. Its harmonic values of the rest were 2.0% off on average and 9% at worst, and its changes between defects in one host were 8% off, with the right sign in 269 of the 270 that were over 3%. HSE06 was about 2% off, and PBEsol and RPBE 3 to 4% too low. Over both H and heavier atoms, 45 isotope shifts were 4.6% off. Most of the measured lines were read in abstracts, reviews and tables, and no mode in a gap of the host's bands was among them.", "known_error": "In 95 defects in oxides, nitrides and other crystals with wide gaps, a cell of about twice this size changed local modes by 0.5% on average and 2.6% at most, but for one that relaxed otherwise. A 2×2×2 k-mesh changed those of about 120 defects by 0.2% on average and 3% at most. Harder PAW files at 950 eV changed 115 defects' modes by 0.5% on average and 7% at most. Moving every atom changed three defects' by at most 0.2%. A mode near a band's edge can count as local in one cell and not in another, and one can be missed if it's weakly localised, above all in a gap, or if it lies mostly on a displaced neighbour. Under 1,000 cm⁻¹ HSE06's values, which come from its forces, are now and then rough. ", "definitions": "A local mode here lies outside the perfect crystal's phonon bands (over 1% above their top, or in a gap and 2.5% clear of them), and has at least 30% of its kinetic energy on the light atoms and their neighbours. The defect's other atoms may have modes of their own, which are given apart, and only where they were calculated and lie over 2% above the bands. The point group is that of the atoms within about 3 Å of the defect, to 0.05 Å. Modes that it makes degenerate are given as one, at their mean, since the cell's shape and its k-points can split them, and can lower the point group too. Wavenumbers are harmonic unless they're called anharmonic, and are for each element's commonest isotope. Whether a mode shows in infrared absorption or Raman scattering isn't calculated. A light atom's force constants and own wavenumbers are with every other atom held, along its three principal axes, and aren't lines of a spectrum. Its quartiles are those of the wavenumbers among which its kinetic energy along that axis is shared once all atoms move. Inside the host's bands these are rough, since they rest mostly on the perfect crystal's force constants, and are no sharp lines. A small v is a vacancy.", "structure_in_r²SCAN": {"shape": "One F lies on a 3-fold site of O, with 3 Ga at 1.95 to 2.14 Å, 1 H at 2.17 Å and 1 O at 2.50 Å. One H lies between the sites, with 2 Ga at 1.61 to 1.81 Å. Those two atoms are 2.17 Å apart.", "point_group": "C1", "atoms_Å": {"F#1": "0.000 0.000 0.000", "H#2": "0.536 -1.521 -1.449", "Ga#3": "-0.389 -0.334 -2.019", "Ga#4": "-0.368 -3.041 -1.832", "Ga#5": "-0.362 1.490 1.200", "Ga#6": "-0.333 -1.752 1.188"}, "largest_force_left_eV/Å": 0.01}, "electrons_in_r²SCAN": {"net_spin_μB": 0, "least_gap_within_one_spin_at_the_k_point_eV": 3.11, "energies_of_other_net_spins_above_it_unrelaxed_eV": {"2 μB": 3.42}}, "top_of_the_host's_phonon_bands_in_r²SCAN": "809 cm⁻¹, from the force constants of a perfect cell of 170 sites. Those lack the long-range field of the longest longitudinal optical waves, which may lie higher, or in a gap. Without that field a gap among the optical bands can also close, and a mode in it then isn't listed.", "local_modes": [{"r²SCAN_wavenumber_cm⁻¹": 1830, "degeneracy": 1, "lies": "126% above the host's phonon bands", "motion": "It mainly stretches Ga#3–H#2.", "shares_of_its_kinetic_energy": {"H#2": 0.98}, "moves_for_a_longest_of_1": {"H#2": "0.60 -0.71 0.38"}, "changes_of_bonds_with_those_moves": {"H#2–Ga#3": 1.01, "H#2–Ga#4": -0.21, "F#1–H#2": 0.4}, "isotopes_in_r²SCAN": [{"change": "D in place of H at H#2", "wavenumber_cm⁻¹": 1306, "shift_cm⁻¹": -523.3, "ratio_of_H's_to_D's": 1.401}], "anharmonic_in_r²SCAN": {"fundamental_cm⁻¹": "not given, as the stretch pulls on the neighbours too hard for one coordinate to describe it, which makes its harmonic value rough too", "change_in_Ga#3–H#2_in_Å_and_energy_in_eV": ["-0.345 1.200", "-0.172 0.232", "0.000 0.000", "0.172 0.149", "0.345 0.500", "0.517 0.957"]}, "by_method_cm⁻¹": {"r²SCAN": 1830, "HSE06": 1820, "PBEsol": 1727, "RPBE": 1779}, "methods'_range_as_%_of_their_mean": 5.7}, {"r²SCAN_wavenumber_cm⁻¹": 1341, "degeneracy": 1, "lies": "66% above the host's phonon bands", "motion": "It mainly stretches Ga#4–H#2.", "shares_of_its_kinetic_energy": {"H#2": 0.95}, "moves_for_a_longest_of_1": {"H#2": "0.68 0.69 0.23"}, "changes_of_bonds_with_those_moves": {"H#2–Ga#4": 0.98, "F#1–H#2": -0.49}, "isotopes_in_r²SCAN": [{"change": "D in place of H at H#2", "wavenumber_cm⁻¹": 982, "shift_cm⁻¹": -359.8, "ratio_of_H's_to_D's": 1.367}], "by_method_cm⁻¹": {"r²SCAN": 1341, "HSE06": 1316, "PBEsol": 1255, "RPBE": 1338}, "methods'_range_as_%_of_their_mean": 6.5}, {"r²SCAN_wavenumber_cm⁻¹": 1039, "degeneracy": 1, "lies": "28% above the host's phonon bands", "motion": "H#2 moves across its bonds to Ga#3 and Ga#4: a bend, or wag.", "shares_of_its_kinetic_energy": {"H#2": 0.92, "F#1": 0.03}, "moves_for_a_longest_of_1": {"H#2": "0.42 -0.12 -0.90"}, "changes_of_bonds_with_those_moves": {"F#1–H#2": 0.83}, "isotopes_in_r²SCAN": [{"change": "D in place of H at H#2", "no_value": "It then mixes with other modes, or no longer counts as local."}], "by_method_cm⁻¹": {"r²SCAN": 1039, "HSE06": 1025, "PBEsol": 968, "RPBE": 988}, "methods'_range_as_%_of_their_mean": 7.1}], "light_atoms_in_r²SCAN": [{"atom": "H#2", "neighbours_Å": {"Ga#3": 1.609, "Ga#4": 1.81}, "angle_between_them_°": 105, "principal_axes": [{"axis": "-0.60 0.70 -0.38", "force_constant_eV/Å²": 12.2, "own_wavenumber_cm⁻¹": 1815, "quartiles_cm⁻¹": [1830, 1830, 1830]}, {"axis": "0.68 0.70 0.22", "force_constant_eV/Å²": 6.39, "own_wavenumber_cm⁻¹": 1313, "quartiles_cm⁻¹": [1340, 1340, 1340]}, {"axis": "-0.42 0.12 0.90", "force_constant_eV/Å²": 3.74, "own_wavenumber_cm⁻¹": 1005, "quartiles_cm⁻¹": [1040, 1040, 1040]}], "harmonic_zero_point_energy_saved_by_D_meV": 74}, {"atom": "F#1", "neighbours_Å": {"Ga#5": 1.948, "Ga#3": 2.083, "Ga#6": 2.143, "H#2": 2.168}, "principal_axes": [{"axis": "-0.13 0.59 0.80", "force_constant_eV/Å²": 14.5, "own_wavenumber_cm⁻¹": 456, "quartiles_cm⁻¹": [350, 370, 470]}, {"axis": "-0.22 0.77 -0.60", "force_constant_eV/Å²": 5.8, "own_wavenumber_cm⁻¹": 288, "quartiles_cm⁻¹": [240, 250, 290]}, {"axis": "0.97 0.25 -0.03", "force_constant_eV/Å²": 3.19, "own_wavenumber_cm⁻¹": 214, "quartiles_cm⁻¹": [170, 190, 220]}]}], "bonds_by_method_Å": {"H#2–Ga#3": {"r²SCAN": 1.609, "HSE06": 1.611, "PBEsol": 1.623, "RPBE": 1.615}, "F#1–Ga#5": {"r²SCAN": 1.948, "HSE06": 1.939, "PBEsol": 1.95, "RPBE": 1.97}}, "host_crystal": {"primitive_cell_Å": ["0.0000 3.0398 0.0000", "-1.3888 0.0000 5.6410", "6.1283 -1.5199 0.0022"], "supercell_matrices": {"80 sites": [[-1, 1, -1], [2, 0, -1], [-3, -1, -1]]}}, "run_times": ["r²SCAN relaxation, force constants and local modes, in VASP, in the small cell (81 atoms): 4,471 s on 16 vCPUs (AMD EPYC).", "HSE06 relaxation and displacements, in VASP, in the small cell (81 atoms): 3,598 s on 32 vCPUs (Intel Xeon).", "PBEsol relaxation and displacements, in VASP, in the small cell (81 atoms): 799 s on 16 vCPUs (AMD EPYC).", "RPBE relaxation and displacements, in VASP, in the small cell (81 atoms): 599 s on 16 vCPUs (AMD EPYC).", "r²SCAN single point at another spin, in VASP, in the small cell (81 atoms): 289 s on 16 vCPUs (AMD EPYC)."]}